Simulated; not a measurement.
{"formula": "GaTi5S8", "space_group": "C2/m", "property": "magnetic ground state among collinear orders", "method": {"name": "r²SCAN", "program": "dft", "known_error": "On metals with no moment on V to Ni or in an f shell in our tests, it told rightly whether a magnet has a net moment or is an antiferromagnet in 4 of 7, gave moments to 7 of 18 that have no magnetic order, and made weak magnets' moments several times too large. Its competing phases and elements may have used any of our builds. Put on one zero, their energies agreed within 0.13 meV per atom in nine of ten, but about one magnetic run in fifty ended in another state."}, "notes": ["The moments are spins alone, and a site's is that within a sphere whose radius is about 0.4 of its atom's shortest bond.", "A label such as Ti2 counts that element's sites, in the structure's order.", "Without a U, r²SCAN can turn an insulating sulfide or selenide with moments into a metal, as r²SCAN did GaV₄S₈ in our tests, though most such metals had no gap in HSE06 either.", "r²SCAN can give a metal moments that are too large, or that the real one lacks, and can choose the wrong order."], "caution": "Some of these results are doubtful; see the notes after them.", "structure": {"cell": {"a": 17.687, "b": 3.427, "c": 8.873, "beta": 104.71}, "sites": [["Ga", "2a", 0, 0, 0], ["Ti", "2d", 0, 0.5, 0.5], ["Ti", "4i", 0.1617, 0, 0.4888], ["Ti", "4i", 0.2071, 0, 0.8513], ["S", "4i", 0.0761, 0, 0.6636], ["S", "4i", 0.2588, 0, 0.3326], ["S", "4i", 0.3394, 0, 0.0037], ["S", "4i", 0.4138, 0, 0.6767]], "relaxed_in": "r²SCAN", "starting_structure": "a guess, made by putting other elements into another crystal's structure, and relaxing or resizing it with learned potentials"}, "values": {"magnetic_order": "antiferromagnetic", "kind_of_order_is_decided_in_this_method": true, "net_moment_μB_per_formula_unit": 0.0, "site_moments_μB": {"Ti2": [0.19, -0.19], "Ti3": [0.55, -0.55]}, "list_of_orders": [{"order": "the ground state's order (spins opposed in none of the Ti3–Ti3 pairs at 3.19 Å and all at 7.00 Å)", "energy_meV_per_magnetic_atom": -3.2}, {"order": "parallel spins", "energy_meV_per_magnetic_atom": 0}, {"order": "another order", "energy_meV_per_magnetic_atom": 8.2}, {"order": "spins opposed in 1/4 of the Ti3–Ti3 pairs at 3.19 Å and 3/4 at 7.00 Å", "energy_meV_per_magnetic_atom": 12.6}]}, "ground_state": {"method": "r²SCAN", "program": "dft", "energy_above_hull_meV_per_atom": 78}, "notes_on_the_results": {"notes": ["By their coarse meshes of k-points, the list's energies can be several meV off.", "Another structure of this formula, one built by analogy with a form of InTi₅S₈, in space group Cm, lies 7 meV per atom below the crystal.", "Spins are parallel out to 6.85 Å, and opposed in all of the Ti3–Ti3 pairs at 6.99 Å and in none at 8.33 Å. That leaves out the Ti atoms with smaller moments.", "This is the lowest state found from 12 collinear starts. The list's distances and energies, per magnetic atom, are from rougher runs with fewer k-points, on the structure relaxed from parallel spins. With the two compared states relaxed and with the full k-points, this state lies 4.8 meV per magnetic atom below parallel spins. The list leaves out further states, from +3.7 up. The atoms that count as magnetic here are 2/5 of the Ti."]}}